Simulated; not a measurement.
{"series": "Thermal ALD from Co(iPr-amd)2 and SiHCl3 and then H2", "what_changes": "the film or its face", "about": "These values are gathered from the members' own records, and the series may have further members that aren't given here. A pair of members is compared in the methods that have both. The methods disagree on it if two put it in opposite orders, each by more than any stated margin, and it's otherwise too close to tell if one is within that margin. Signs are counted likewise. A percentage is null where the mean size is within the margin. Agreement between methods doesn't show that they're right.", "quantities": [{"quantity": "the lowest temperature at which the precursor by itself goes on depositing its metal, or a carbide, nitride, oxide or phosphide of it, in K", "methods_and_checks": ["Our own mean-field simulations of thermal ALD on one face of the film, every 25 °C from 50 to 650 °C, with rate constants from plane-wave DFT: rev-vdW-DF2's structures and vibrations, and each functional's single points. Doses are 10 Pa of the precursor for 2 s and 100 Pa of each co-reactant for 10 s. optB88-vdW is close kin to rev-vdW-DF2, and RPBE has no dispersion, which can give a molecule a false barrier to landing. The model has only the film's own surface and buries free carbon only where a quantity says so, so it can miss the decomposition that ends a real window. It assumes that by-products never return, so that an uphill cycle can run, that a dose of Si or B limits itself, and that just one layer of a compound film can react in a cycle, and mixes freely. It also assumes that H and a co-reactant's own species don't crowd the precursor's, though in DFT's layers they do. Many windows rest on that, so a note gives rev-vdW-DF2's value with shared crowding where it differs. Each cycle has its own list of steps, whose choice can change a carbon-bearing precursor's growth hundreds of times, and decide whether there is any. A full layer can jam, since a step's products need their whole size in it, which can give a false lack of growth. Growth can be very sensitive to those sizes: making one residue 7% smaller cut one cycle's a hundredfold, and giving fragments that differ only in H their own sizes, in place of one, moved some onsets by over 200 K, in several functionals alike. Growth counts as the film's where it's near its composition, the precursor doesn't go on depositing with its residues, and no one foreign solid stays favoured, with over one atom a nm² of its foreign elements on the face, through all the doses (in unlimited growth, the precursor's) of the last cycle, or of most of the last ones where they swing. One usually is after some dose, so a real film may be impure. Growth doesn't count as self-limited where a longer dose of the precursor, or of a co-reactant with Al or Zn, was found to raise the deposit steeply, to several layers. All four functionals put every checked deposition from a halide, a carbonyl or RuO4 too far uphill, by about half of its enthalpy's mean size, so a lack of growth, or etching, may be false even where they agree. This model missed our pass mark against published processes (70% of each outcome right, and temperatures within 50 K, better than guessing their median and 75% in order). So did an earlier version, whose cases guided its changes. It ran at its own doses, on flat faces, and is fitted to no case, but wasn't built blind to any. Growth counted, self-limited or not, at any temperature that the paper tried, unless one foreign solid stayed favoured. The figures are rev-vdW-DF2's. Its new cases are too few for a pass. Of 6 processes that grew the metal, it grew it in 3, but all of those are just old cases with one more dose. In 6 that grew an oxide or a nitride, it grew no metal, but nothing else either. For 7 precursors, its temperatures of decomposition were a mean 219 K from the published ones (42% of the absolute temperature; +162 K with its sign), or 120 K (23%; +40 K) if their carbon can become graphite, against 85 K for guessing their median. Many of the published ones are only upper bounds, and one is disputed. On the old cases, which are no test of the changes, it grew the metal in 19 of the 24 that did (RPBE in 4, and rev-vdW-DF2 in 2 if every adsorbate crowds every other), and wrongly in 3 of the 11 that didn't. It was off by 78 K (16%; +58 K) in 18 lowest reported temperatures of growth, against 47 K for guessing, and by 267 K (50%; +255 K) in 8 of decomposition, or 126 K (24%; +37 K) with graphite, against 86 K. Temperatures outside 50 to 650 °C count as those ends, and without graphite 9 of the 15 precursors didn't decompose below 650 °C. Most of the processes that grew the metal burn the ligands of Ru, Rh or Ir, and none confirms the model's growth from a chloride, or of a silicide or an aluminide. The model also missed our pass mark on published processes for Co, Cu, Ni, Pt, W and four nitrides, with no silicide or aluminide among them. They were listed beforehand, but the model was then changed after runs on closely related cycles, and a few weren't calculated. In rev-vdW-DF2 it grew the metal in 13 of 15 that did (7 if every adsorbate crowds every other, and 4 in RPBE), though two of those were only a Cu precursor's own decomposition. The count stayed at 13 until more of nitrogen's steps were added, which made it 14, but that came after these results had been seen, so the gain is no test. It grew the metal in just 2 of 12 more that had been set aside as poorer tests. It grew a conducting nitride in 2 of 10 that did, and only from 450 °C. Of 28 that gave an oxide, another nitride or nothing, it wrongly grew the conductor in 11 (4 with that crowding), and nothing in 14. With O₂ or O₃ as the only co-reactant, all 12 processes of Co, Cu, Ni and W really gave oxides, but it gave the metal in 7. It was off by a mean 122 K (23% of the absolute temperature; +89 K with its sign) in 11 lowest reported temperatures of growth, most of all on the nitrides, against 79 K for guessing their median. In 11 temperatures of decomposition, many only bounds and none on Cu or Ni, it was off by 264 K (51%; +264 K), or 135 K (26%; +84 K) with graphite, against 66 K. Those figures count as 650 °C the 2 that didn't grow below that, and the 7 that didn't decompose (1 with graphite)."], "members": [{"member": "CoSi(100)", "note": "No temperature can be given in r²SCAN+rVV10 and RPBE. Any metal from the precursor by itself grows at this compound face's rates, though it would soon cover the face, so such growth may be false. As the precursor lands, a ligand already lets go of much of its hold on the metal, so its binding includes that, and its first barriers aren't those of the whole molecule. Whether a search finds such a form is partly chance, and can make similar precursors' binding differ by over 2 eV. The precursor's carbon has no sink in the model's main runs, so any that stays shuts the face, and limits the growth by assumption. A lack of deposition by the precursor alone, or a window's upper end, is therefore no sign that it's stable. In the other limit, if its carbon can also become graphite with no barrier, which may be too easy, the precursor alone first goes on depositing at 100 °C in rev-vdW-DF2. Only bare C atoms and chains become graphite, so any other fragments can jam the face, and delay that by over 100 K. Each functional takes free Co(iPr-amd)2 at its own lowest spin, with 1 unpaired electron in rev-vdW-DF2, but 3 in r²SCAN+rVV10 and 3 in RPBE. On the face they all began from rev-vdW-DF2's spin, so one that favours another may bind it too weakly, by up to several tenths of an eV.", "rev-vdW-DF2": 373.0}, {"member": "CoSi₂(110)", "note": "No temperature can be given in rev-vdW-DF2, r²SCAN+rVV10, optB88-vdW and RPBE. As the precursor lands, a ligand already lets go of much of its hold on the metal, so its binding includes that, and its first barriers aren't those of the whole molecule. Whether a search finds such a form is partly chance, and can make similar precursors' binding differ by over 2 eV. The precursor's carbon has no sink in the model's main runs, so any that stays shuts the face, and limits the growth by assumption. A lack of deposition by the precursor alone, or a window's upper end, is therefore no sign that it's stable. In the other limit, if its carbon can also become graphite with no barrier, which may be too easy, the precursor alone first goes on depositing at 375 °C in rev-vdW-DF2. Only bare C atoms and chains become graphite, so any other fragments can jam the face, and delay that by over 100 K. Each functional takes free Co(iPr-amd)2 at its own lowest spin, with 1 unpaired electron in rev-vdW-DF2, but 3 in r²SCAN+rVV10 and 3 in RPBE. On the face they all began from rev-vdW-DF2's spin, so one that favours another may bind it too weakly, by up to several tenths of an eV."}, {"member": "CoSi₂(111)", "note": "No temperature can be given in RPBE. Any metal from the precursor by itself grows at this compound face's rates, though it would soon cover the face, so such growth may be false. As the precursor lands, a ligand already lets go of much of its hold on the metal, so its binding includes that, and its first barriers aren't those of the whole molecule. Whether a search finds such a form is partly chance, and can make similar precursors' binding differ by over 2 eV. The precursor's carbon has no sink in the model's main runs, so any that stays shuts the face, and limits the growth by assumption. A lack of deposition by the precursor alone, or a window's upper end, is therefore no sign that it's stable. In the other limit, if its carbon can also become graphite with no barrier, which may be too easy, the precursor alone first goes on depositing at 250 °C in rev-vdW-DF2. Only bare C atoms and chains become graphite, so any other fragments can jam the face, and delay that by over 100 K. Each functional takes free Co(iPr-amd)2 at its own lowest spin, with 1 unpaired electron in rev-vdW-DF2, but 3 in r²SCAN+rVV10 and 3 in RPBE. On the face they all began from rev-vdW-DF2's spin, so one that favours another may bind it too weakly, by up to several tenths of an eV. Near or below the simulated amounts of N*, DFT's layers rebuild the face or react, so their saturation is unsure, and a real face may go on reacting.", "rev-vdW-DF2": 523.0, "optB88-vdW": 548.0}]}, {"quantity": "the lowest temperature at which one dose of the precursor by itself leaves a C atom a nm² in broken ligands, in K", "methods_and_checks": ["Our own mean-field simulations of thermal ALD on one face of the film, every 25 °C from 50 to 650 °C, with rate constants from plane-wave DFT: rev-vdW-DF2's structures and vibrations, and each functional's single points. Doses are 10 Pa of the precursor for 2 s and 100 Pa of each co-reactant for 10 s. optB88-vdW is close kin to rev-vdW-DF2, and RPBE has no dispersion, which can give a molecule a false barrier to landing. The model has only the film's own surface and buries free carbon only where a quantity says so, so it can miss the decomposition that ends a real window. It assumes that by-products never return, so that an uphill cycle can run, that a dose of Si or B limits itself, and that just one layer of a compound film can react in a cycle, and mixes freely. It also assumes that H and a co-reactant's own species don't crowd the precursor's, though in DFT's layers they do. Many windows rest on that, so a note gives rev-vdW-DF2's value with shared crowding where it differs. Each cycle has its own list of steps, whose choice can change a carbon-bearing precursor's growth hundreds of times, and decide whether there is any. A full layer can jam, since a step's products need their whole size in it, which can give a false lack of growth. Growth can be very sensitive to those sizes: making one residue 7% smaller cut one cycle's a hundredfold, and giving fragments that differ only in H their own sizes, in place of one, moved some onsets by over 200 K, in several functionals alike. Growth counts as the film's where it's near its composition, the precursor doesn't go on depositing with its residues, and no one foreign solid stays favoured, with over one atom a nm² of its foreign elements on the face, through all the doses (in unlimited growth, the precursor's) of the last cycle, or of most of the last ones where they swing. One usually is after some dose, so a real film may be impure. Growth doesn't count as self-limited where a longer dose of the precursor, or of a co-reactant with Al or Zn, was found to raise the deposit steeply, to several layers. All four functionals put every checked deposition from a halide, a carbonyl or RuO4 too far uphill, by about half of its enthalpy's mean size, so a lack of growth, or etching, may be false even where they agree. This model missed our pass mark against published processes (70% of each outcome right, and temperatures within 50 K, better than guessing their median and 75% in order). So did an earlier version, whose cases guided its changes. It ran at its own doses, on flat faces, and is fitted to no case, but wasn't built blind to any. Growth counted, self-limited or not, at any temperature that the paper tried, unless one foreign solid stayed favoured. The figures are rev-vdW-DF2's. Its new cases are too few for a pass. Of 6 processes that grew the metal, it grew it in 3, but all of those are just old cases with one more dose. In 6 that grew an oxide or a nitride, it grew no metal, but nothing else either. For 7 precursors, its temperatures of decomposition were a mean 219 K from the published ones (42% of the absolute temperature; +162 K with its sign), or 120 K (23%; +40 K) if their carbon can become graphite, against 85 K for guessing their median. Many of the published ones are only upper bounds, and one is disputed. On the old cases, which are no test of the changes, it grew the metal in 19 of the 24 that did (RPBE in 4, and rev-vdW-DF2 in 2 if every adsorbate crowds every other), and wrongly in 3 of the 11 that didn't. It was off by 78 K (16%; +58 K) in 18 lowest reported temperatures of growth, against 47 K for guessing, and by 267 K (50%; +255 K) in 8 of decomposition, or 126 K (24%; +37 K) with graphite, against 86 K. Temperatures outside 50 to 650 °C count as those ends, and without graphite 9 of the 15 precursors didn't decompose below 650 °C. Most of the processes that grew the metal burn the ligands of Ru, Rh or Ir, and none confirms the model's growth from a chloride, or of a silicide or an aluminide. The model also missed our pass mark on published processes for Co, Cu, Ni, Pt, W and four nitrides, with no silicide or aluminide among them. They were listed beforehand, but the model was then changed after runs on closely related cycles, and a few weren't calculated. In rev-vdW-DF2 it grew the metal in 13 of 15 that did (7 if every adsorbate crowds every other, and 4 in RPBE), though two of those were only a Cu precursor's own decomposition. The count stayed at 13 until more of nitrogen's steps were added, which made it 14, but that came after these results had been seen, so the gain is no test. It grew the metal in just 2 of 12 more that had been set aside as poorer tests. It grew a conducting nitride in 2 of 10 that did, and only from 450 °C. Of 28 that gave an oxide, another nitride or nothing, it wrongly grew the conductor in 11 (4 with that crowding), and nothing in 14. With O₂ or O₃ as the only co-reactant, all 12 processes of Co, Cu, Ni and W really gave oxides, but it gave the metal in 7. It was off by a mean 122 K (23% of the absolute temperature; +89 K with its sign) in 11 lowest reported temperatures of growth, most of all on the nitrides, against 79 K for guessing their median. In 11 temperatures of decomposition, many only bounds and none on Cu or Ni, it was off by 264 K (51%; +264 K), or 135 K (26%; +84 K) with graphite, against 66 K. Those figures count as 650 °C the 2 that didn't grow below that, and the 7 that didn't decompose (1 with graphite)."], "members": [{"member": "CoSi(100)", "note": "None up to 923 K in RPBE. Perhaps lower in rev-vdW-DF2, r²SCAN+rVV10 and optB88-vdW. Any metal from the precursor by itself grows at this compound face's rates, though it would soon cover the face, so such growth may be false. As the precursor lands, a ligand already lets go of much of its hold on the metal, so its binding includes that, and its first barriers aren't those of the whole molecule. Whether a search finds such a form is partly chance, and can make similar precursors' binding differ by over 2 eV. The precursor's carbon has no sink in the model's main runs, so any that stays shuts the face, and limits the growth by assumption. A lack of deposition by the precursor alone, or a window's upper end, is therefore no sign that it's stable. In the other limit, if its carbon can also become graphite with no barrier, which may be too easy, the precursor alone first goes on depositing at 100 °C in rev-vdW-DF2. Only bare C atoms and chains become graphite, so any other fragments can jam the face, and delay that by over 100 K. Each functional takes free Co(iPr-amd)2 at its own lowest spin, with 1 unpaired electron in rev-vdW-DF2, but 3 in r²SCAN+rVV10 and 3 in RPBE. On the face they all began from rev-vdW-DF2's spin, so one that favours another may bind it too weakly, by up to several tenths of an eV.", "rev-vdW-DF2": 323.0, "r²SCAN+rVV10": 323.0, "optB88-vdW": 323.0}, {"member": "CoSi₂(110)", "note": "None up to 923 K in RPBE. Perhaps lower in rev-vdW-DF2, r²SCAN+rVV10 and optB88-vdW. As the precursor lands, a ligand already lets go of much of its hold on the metal, so its binding includes that, and its first barriers aren't those of the whole molecule. Whether a search finds such a form is partly chance, and can make similar precursors' binding differ by over 2 eV. The precursor's carbon has no sink in the model's main runs, so any that stays shuts the face, and limits the growth by assumption. A lack of deposition by the precursor alone, or a window's upper end, is therefore no sign that it's stable. In the other limit, if its carbon can also become graphite with no barrier, which may be too easy, the precursor alone first goes on depositing at 375 °C in rev-vdW-DF2. Only bare C atoms and chains become graphite, so any other fragments can jam the face, and delay that by over 100 K. Each functional takes free Co(iPr-amd)2 at its own lowest spin, with 1 unpaired electron in rev-vdW-DF2, but 3 in r²SCAN+rVV10 and 3 in RPBE. On the face they all began from rev-vdW-DF2's spin, so one that favours another may bind it too weakly, by up to several tenths of an eV.", "rev-vdW-DF2": 323.0, "r²SCAN+rVV10": 323.0, "optB88-vdW": 323.0}, {"member": "CoSi₂(111)", "note": "None up to 923 K in RPBE. Perhaps lower in rev-vdW-DF2, r²SCAN+rVV10 and optB88-vdW. Any metal from the precursor by itself grows at this compound face's rates, though it would soon cover the face, so such growth may be false. As the precursor lands, a ligand already lets go of much of its hold on the metal, so its binding includes that, and its first barriers aren't those of the whole molecule. Whether a search finds such a form is partly chance, and can make similar precursors' binding differ by over 2 eV. The precursor's carbon has no sink in the model's main runs, so any that stays shuts the face, and limits the growth by assumption. A lack of deposition by the precursor alone, or a window's upper end, is therefore no sign that it's stable. In the other limit, if its carbon can also become graphite with no barrier, which may be too easy, the precursor alone first goes on depositing at 250 °C in rev-vdW-DF2. Only bare C atoms and chains become graphite, so any other fragments can jam the face, and delay that by over 100 K. Each functional takes free Co(iPr-amd)2 at its own lowest spin, with 1 unpaired electron in rev-vdW-DF2, but 3 in r²SCAN+rVV10 and 3 in RPBE. On the face they all began from rev-vdW-DF2's spin, so one that favours another may bind it too weakly, by up to several tenths of an eV. Near or below the simulated amounts of N*, DFT's layers rebuild the face or react, so their saturation is unsure, and a real face may go on reacting.", "rev-vdW-DF2": 323.0, "r²SCAN+rVV10": 323.0, "optB88-vdW": 323.0}], "agreement": {"margin": 25.0, "all methods": {"on_each_member's_sign": {"agree": 3, "disagree": 0}, "on_each_pair's_order": {"agree": 0, "disagree": 0, "too_close_to_tell": 3}}, "r²SCAN+rVV10 against rev-vdW-DF2": {"on_each_member's_sign": {"agree": 3, "disagree": 0}, "on_each_pair's_order": {"agree": 0, "disagree": 0, "too_close_to_tell": 3}, "mean_difference": 0.0, "mean_absolute_difference_as_percent_of_the_mean_size": 0.0, "mean_absolute_difference_in_changes_between_members_as_percent_of_their_mean_size": null}, "optB88-vdW against rev-vdW-DF2": {"on_each_member's_sign": {"agree": 3, "disagree": 0}, "on_each_pair's_order": {"agree": 0, "disagree": 0, "too_close_to_tell": 3}, "mean_difference": 0.0, "mean_absolute_difference_as_percent_of_the_mean_size": 0.0, "mean_absolute_difference_in_changes_between_members_as_percent_of_their_mean_size": null}}}, {"quantity": "the lowest temperature at which the precursor by itself goes on depositing if its carbon can also become graphite with no barrier, in K", "methods_and_checks": ["Our own mean-field simulations of thermal ALD on one face of the film, every 25 °C from 50 to 650 °C, with rate constants from plane-wave DFT: rev-vdW-DF2's structures and vibrations, and each functional's single points. Doses are 10 Pa of the precursor for 2 s and 100 Pa of each co-reactant for 10 s. optB88-vdW is close kin to rev-vdW-DF2, and RPBE has no dispersion, which can give a molecule a false barrier to landing. The model has only the film's own surface and buries free carbon only where a quantity says so, so it can miss the decomposition that ends a real window. It assumes that by-products never return, so that an uphill cycle can run, that a dose of Si or B limits itself, and that just one layer of a compound film can react in a cycle, and mixes freely. It also assumes that H and a co-reactant's own species don't crowd the precursor's, though in DFT's layers they do. Many windows rest on that, so a note gives rev-vdW-DF2's value with shared crowding where it differs. Each cycle has its own list of steps, whose choice can change a carbon-bearing precursor's growth hundreds of times, and decide whether there is any. A full layer can jam, since a step's products need their whole size in it, which can give a false lack of growth. Growth can be very sensitive to those sizes: making one residue 7% smaller cut one cycle's a hundredfold, and giving fragments that differ only in H their own sizes, in place of one, moved some onsets by over 200 K, in several functionals alike. Growth counts as the film's where it's near its composition, the precursor doesn't go on depositing with its residues, and no one foreign solid stays favoured, with over one atom a nm² of its foreign elements on the face, through all the doses (in unlimited growth, the precursor's) of the last cycle, or of most of the last ones where they swing. One usually is after some dose, so a real film may be impure. Growth doesn't count as self-limited where a longer dose of the precursor, or of a co-reactant with Al or Zn, was found to raise the deposit steeply, to several layers. All four functionals put every checked deposition from a halide, a carbonyl or RuO4 too far uphill, by about half of its enthalpy's mean size, so a lack of growth, or etching, may be false even where they agree. This model missed our pass mark against published processes (70% of each outcome right, and temperatures within 50 K, better than guessing their median and 75% in order). So did an earlier version, whose cases guided its changes. It ran at its own doses, on flat faces, and is fitted to no case, but wasn't built blind to any. Growth counted, self-limited or not, at any temperature that the paper tried, unless one foreign solid stayed favoured. The figures are rev-vdW-DF2's. Its new cases are too few for a pass. Of 6 processes that grew the metal, it grew it in 3, but all of those are just old cases with one more dose. In 6 that grew an oxide or a nitride, it grew no metal, but nothing else either. For 7 precursors, its temperatures of decomposition were a mean 219 K from the published ones (42% of the absolute temperature; +162 K with its sign), or 120 K (23%; +40 K) if their carbon can become graphite, against 85 K for guessing their median. Many of the published ones are only upper bounds, and one is disputed. On the old cases, which are no test of the changes, it grew the metal in 19 of the 24 that did (RPBE in 4, and rev-vdW-DF2 in 2 if every adsorbate crowds every other), and wrongly in 3 of the 11 that didn't. It was off by 78 K (16%; +58 K) in 18 lowest reported temperatures of growth, against 47 K for guessing, and by 267 K (50%; +255 K) in 8 of decomposition, or 126 K (24%; +37 K) with graphite, against 86 K. Temperatures outside 50 to 650 °C count as those ends, and without graphite 9 of the 15 precursors didn't decompose below 650 °C. Most of the processes that grew the metal burn the ligands of Ru, Rh or Ir, and none confirms the model's growth from a chloride, or of a silicide or an aluminide. The model also missed our pass mark on published processes for Co, Cu, Ni, Pt, W and four nitrides, with no silicide or aluminide among them. They were listed beforehand, but the model was then changed after runs on closely related cycles, and a few weren't calculated. In rev-vdW-DF2 it grew the metal in 13 of 15 that did (7 if every adsorbate crowds every other, and 4 in RPBE), though two of those were only a Cu precursor's own decomposition. The count stayed at 13 until more of nitrogen's steps were added, which made it 14, but that came after these results had been seen, so the gain is no test. It grew the metal in just 2 of 12 more that had been set aside as poorer tests. It grew a conducting nitride in 2 of 10 that did, and only from 450 °C. Of 28 that gave an oxide, another nitride or nothing, it wrongly grew the conductor in 11 (4 with that crowding), and nothing in 14. With O₂ or O₃ as the only co-reactant, all 12 processes of Co, Cu, Ni and W really gave oxides, but it gave the metal in 7. It was off by a mean 122 K (23% of the absolute temperature; +89 K with its sign) in 11 lowest reported temperatures of growth, most of all on the nitrides, against 79 K for guessing their median. In 11 temperatures of decomposition, many only bounds and none on Cu or Ni, it was off by 264 K (51%; +264 K), or 135 K (26%; +84 K) with graphite, against 66 K. Those figures count as 650 °C the 2 that didn't grow below that, and the 7 that didn't decompose (1 with graphite)."], "members": [{"member": "CoSi(100)", "note": "No temperature can be given in RPBE. Any metal from the precursor by itself grows at this compound face's rates, though it would soon cover the face, so such growth may be false. As the precursor lands, a ligand already lets go of much of its hold on the metal, so its binding includes that, and its first barriers aren't those of the whole molecule. Whether a search finds such a form is partly chance, and can make similar precursors' binding differ by over 2 eV. The precursor's carbon has no sink in the model's main runs, so any that stays shuts the face, and limits the growth by assumption. A lack of deposition by the precursor alone, or a window's upper end, is therefore no sign that it's stable. In the other limit, if its carbon can also become graphite with no barrier, which may be too easy, the precursor alone first goes on depositing at 100 °C in rev-vdW-DF2. Only bare C atoms and chains become graphite, so any other fragments can jam the face, and delay that by over 100 K. Each functional takes free Co(iPr-amd)2 at its own lowest spin, with 1 unpaired electron in rev-vdW-DF2, but 3 in r²SCAN+rVV10 and 3 in RPBE. On the face they all began from rev-vdW-DF2's spin, so one that favours another may bind it too weakly, by up to several tenths of an eV.", "rev-vdW-DF2": 373.0}, {"member": "CoSi₂(110)", "note": "No temperature can be given in RPBE. With shared crowding, none. As the precursor lands, a ligand already lets go of much of its hold on the metal, so its binding includes that, and its first barriers aren't those of the whole molecule. Whether a search finds such a form is partly chance, and can make similar precursors' binding differ by over 2 eV. The precursor's carbon has no sink in the model's main runs, so any that stays shuts the face, and limits the growth by assumption. A lack of deposition by the precursor alone, or a window's upper end, is therefore no sign that it's stable. In the other limit, if its carbon can also become graphite with no barrier, which may be too easy, the precursor alone first goes on depositing at 375 °C in rev-vdW-DF2. Only bare C atoms and chains become graphite, so any other fragments can jam the face, and delay that by over 100 K. Each functional takes free Co(iPr-amd)2 at its own lowest spin, with 1 unpaired electron in rev-vdW-DF2, but 3 in r²SCAN+rVV10 and 3 in RPBE. On the face they all began from rev-vdW-DF2's spin, so one that favours another may bind it too weakly, by up to several tenths of an eV.", "rev-vdW-DF2": 648.0, "r²SCAN+rVV10": 698.0}, {"member": "CoSi₂(111)", "note": "No temperature can be given in RPBE. Any metal from the precursor by itself grows at this compound face's rates, though it would soon cover the face, so such growth may be false. As the precursor lands, a ligand already lets go of much of its hold on the metal, so its binding includes that, and its first barriers aren't those of the whole molecule. Whether a search finds such a form is partly chance, and can make similar precursors' binding differ by over 2 eV. The precursor's carbon has no sink in the model's main runs, so any that stays shuts the face, and limits the growth by assumption. A lack of deposition by the precursor alone, or a window's upper end, is therefore no sign that it's stable. In the other limit, if its carbon can also become graphite with no barrier, which may be too easy, the precursor alone first goes on depositing at 250 °C in rev-vdW-DF2. Only bare C atoms and chains become graphite, so any other fragments can jam the face, and delay that by over 100 K. Each functional takes free Co(iPr-amd)2 at its own lowest spin, with 1 unpaired electron in rev-vdW-DF2, but 3 in r²SCAN+rVV10 and 3 in RPBE. On the face they all began from rev-vdW-DF2's spin, so one that favours another may bind it too weakly, by up to several tenths of an eV. Near or below the simulated amounts of N*, DFT's layers rebuild the face or react, so their saturation is unsure, and a real face may go on reacting.", "rev-vdW-DF2": 523.0, "optB88-vdW": 548.0}]}, {"quantity": "the width of the film's window of self-limited growth up to 400 °C, in K (25 for each temperature in it)", "methods_and_checks": ["Our own mean-field simulations of thermal ALD on one face of the film, every 25 °C from 50 to 650 °C, with rate constants from plane-wave DFT: rev-vdW-DF2's structures and vibrations, and each functional's single points. Doses are 10 Pa of the precursor for 2 s and 100 Pa of each co-reactant for 10 s. optB88-vdW is close kin to rev-vdW-DF2, and RPBE has no dispersion, which can give a molecule a false barrier to landing. The model has only the film's own surface and buries free carbon only where a quantity says so, so it can miss the decomposition that ends a real window. It assumes that by-products never return, so that an uphill cycle can run, that a dose of Si or B limits itself, and that just one layer of a compound film can react in a cycle, and mixes freely. It also assumes that H and a co-reactant's own species don't crowd the precursor's, though in DFT's layers they do. Many windows rest on that, so a note gives rev-vdW-DF2's value with shared crowding where it differs. Each cycle has its own list of steps, whose choice can change a carbon-bearing precursor's growth hundreds of times, and decide whether there is any. A full layer can jam, since a step's products need their whole size in it, which can give a false lack of growth. Growth can be very sensitive to those sizes: making one residue 7% smaller cut one cycle's a hundredfold, and giving fragments that differ only in H their own sizes, in place of one, moved some onsets by over 200 K, in several functionals alike. Growth counts as the film's where it's near its composition, the precursor doesn't go on depositing with its residues, and no one foreign solid stays favoured, with over one atom a nm² of its foreign elements on the face, through all the doses (in unlimited growth, the precursor's) of the last cycle, or of most of the last ones where they swing. One usually is after some dose, so a real film may be impure. Growth doesn't count as self-limited where a longer dose of the precursor, or of a co-reactant with Al or Zn, was found to raise the deposit steeply, to several layers. All four functionals put every checked deposition from a halide, a carbonyl or RuO4 too far uphill, by about half of its enthalpy's mean size, so a lack of growth, or etching, may be false even where they agree. This model missed our pass mark against published processes (70% of each outcome right, and temperatures within 50 K, better than guessing their median and 75% in order). So did an earlier version, whose cases guided its changes. It ran at its own doses, on flat faces, and is fitted to no case, but wasn't built blind to any. Growth counted, self-limited or not, at any temperature that the paper tried, unless one foreign solid stayed favoured. The figures are rev-vdW-DF2's. Its new cases are too few for a pass. Of 6 processes that grew the metal, it grew it in 3, but all of those are just old cases with one more dose. In 6 that grew an oxide or a nitride, it grew no metal, but nothing else either. For 7 precursors, its temperatures of decomposition were a mean 219 K from the published ones (42% of the absolute temperature; +162 K with its sign), or 120 K (23%; +40 K) if their carbon can become graphite, against 85 K for guessing their median. Many of the published ones are only upper bounds, and one is disputed. On the old cases, which are no test of the changes, it grew the metal in 19 of the 24 that did (RPBE in 4, and rev-vdW-DF2 in 2 if every adsorbate crowds every other), and wrongly in 3 of the 11 that didn't. It was off by 78 K (16%; +58 K) in 18 lowest reported temperatures of growth, against 47 K for guessing, and by 267 K (50%; +255 K) in 8 of decomposition, or 126 K (24%; +37 K) with graphite, against 86 K. Temperatures outside 50 to 650 °C count as those ends, and without graphite 9 of the 15 precursors didn't decompose below 650 °C. Most of the processes that grew the metal burn the ligands of Ru, Rh or Ir, and none confirms the model's growth from a chloride, or of a silicide or an aluminide. The model also missed our pass mark on published processes for Co, Cu, Ni, Pt, W and four nitrides, with no silicide or aluminide among them. They were listed beforehand, but the model was then changed after runs on closely related cycles, and a few weren't calculated. In rev-vdW-DF2 it grew the metal in 13 of 15 that did (7 if every adsorbate crowds every other, and 4 in RPBE), though two of those were only a Cu precursor's own decomposition. The count stayed at 13 until more of nitrogen's steps were added, which made it 14, but that came after these results had been seen, so the gain is no test. It grew the metal in just 2 of 12 more that had been set aside as poorer tests. It grew a conducting nitride in 2 of 10 that did, and only from 450 °C. Of 28 that gave an oxide, another nitride or nothing, it wrongly grew the conductor in 11 (4 with that crowding), and nothing in 14. With O₂ or O₃ as the only co-reactant, all 12 processes of Co, Cu, Ni and W really gave oxides, but it gave the metal in 7. It was off by a mean 122 K (23% of the absolute temperature; +89 K with its sign) in 11 lowest reported temperatures of growth, most of all on the nitrides, against 79 K for guessing their median. In 11 temperatures of decomposition, many only bounds and none on Cu or Ni, it was off by 264 K (51%; +264 K), or 135 K (26%; +84 K) with graphite, against 66 K. Those figures count as 650 °C the 2 that didn't grow below that, and the 7 that didn't decompose (1 with graphite)."], "members": [{"member": "CoSi(100)", "note": "With shared crowding, 0 K. The precursor's own deposition leaves 75 K of rev-vdW-DF2's window if its carbon can also become graphite with no barrier. At 325 °C rev-vdW-DF2 favours solid Si3N4 after Co(iPr-amd)2, by 0.85 eV an atom; and C after SiHCl3, by 0.90 eV an atom. The model keeps such atoms on top, for another dose to remove, so a real film may be less pure, or that solid. Any metal from the precursor by itself grows at this compound face's rates, though it would soon cover the face, so such growth may be false. As the precursor lands, a ligand already lets go of much of its hold on the metal, so its binding includes that, and its first barriers aren't those of the whole molecule. Whether a search finds such a form is partly chance, and can make similar precursors' binding differ by over 2 eV. The precursor's carbon has no sink in the model's main runs, so any that stays shuts the face, and limits the growth by assumption. A lack of deposition by the precursor alone, or a window's upper end, is therefore no sign that it's stable. In the other limit, if its carbon can also become graphite with no barrier, which may be too easy, the precursor alone first goes on depositing at 100 °C in rev-vdW-DF2. Only bare C atoms and chains become graphite, so any other fragments can jam the face, and delay that by over 100 K. Each functional takes free Co(iPr-amd)2 at its own lowest spin, with 1 unpaired electron in rev-vdW-DF2, but 3 in r²SCAN+rVV10 and 3 in RPBE. On the face they all began from rev-vdW-DF2's spin, so one that favours another may bind it too weakly, by up to several tenths of an eV. Growth counts as self-limited at 175 to 375 °C in rev-vdW-DF2, though it's unlimited at a lower temperature. Only thresholds tell the two apart, so it may still rise in step with the dose. Up to 400 °C the film is etched as CoCl2 in only some functionals (325 to 400 °C in RPBE), so that may be their error. At 325 °C that gas's vapour pressure is about 1e-1 Pa in rev-vdW-DF2, 1e-4 Pa in r²SCAN+rVV10, 1e-2 Pa in optB88-vdW and 1e9 Pa in RPBE. In rev-vdW-DF2 at 125 °C a dose converts or removes nearly all of the main solid in the one layer within reach, so with a deeper reach it might go on.", "rev-vdW-DF2": 150.0, "r²SCAN+rVV10": 150.0, "optB88-vdW": 0.0, "RPBE": 0.0}, {"member": "CoSi₂(110)", "note": "As the precursor lands, a ligand already lets go of much of its hold on the metal, so its binding includes that, and its first barriers aren't those of the whole molecule. Whether a search finds such a form is partly chance, and can make similar precursors' binding differ by over 2 eV. The precursor's carbon has no sink in the model's main runs, so any that stays shuts the face, and limits the growth by assumption. A lack of deposition by the precursor alone, or a window's upper end, is therefore no sign that it's stable. In the other limit, if its carbon can also become graphite with no barrier, which may be too easy, the precursor alone first goes on depositing at 375 °C in rev-vdW-DF2. Only bare C atoms and chains become graphite, so any other fragments can jam the face, and delay that by over 100 K. Each functional takes free Co(iPr-amd)2 at its own lowest spin, with 1 unpaired electron in rev-vdW-DF2, but 3 in r²SCAN+rVV10 and 3 in RPBE. On the face they all began from rev-vdW-DF2's spin, so one that favours another may bind it too weakly, by up to several tenths of an eV. Up to 400 °C the film is etched as CoCl2 in only some functionals (400 °C in r²SCAN+rVV10; 400 °C in RPBE), so that may be their error.", "rev-vdW-DF2": 0.0, "r²SCAN+rVV10": 0.0, "optB88-vdW": 0.0, "RPBE": 0.0}, {"member": "CoSi₂(111)", "note": "Any metal from the precursor by itself grows at this compound face's rates, though it would soon cover the face, so such growth may be false. As the precursor lands, a ligand already lets go of much of its hold on the metal, so its binding includes that, and its first barriers aren't those of the whole molecule. Whether a search finds such a form is partly chance, and can make similar precursors' binding differ by over 2 eV. The precursor's carbon has no sink in the model's main runs, so any that stays shuts the face, and limits the growth by assumption. A lack of deposition by the precursor alone, or a window's upper end, is therefore no sign that it's stable. In the other limit, if its carbon can also become graphite with no barrier, which may be too easy, the precursor alone first goes on depositing at 250 °C in rev-vdW-DF2. Only bare C atoms and chains become graphite, so any other fragments can jam the face, and delay that by over 100 K. Each functional takes free Co(iPr-amd)2 at its own lowest spin, with 1 unpaired electron in rev-vdW-DF2, but 3 in r²SCAN+rVV10 and 3 in RPBE. On the face they all began from rev-vdW-DF2's spin, so one that favours another may bind it too weakly, by up to several tenths of an eV. Growth counts as self-limited at 300 to 400 °C in rev-vdW-DF2; 325 to 450 °C in optB88-vdW, though it's unlimited at a lower temperature. Only thresholds tell the two apart, so it may still rise in step with the dose. Near or below the simulated amounts of Cl* and N*, DFT's layers rebuild the face or react, so their saturation is unsure, and a real face may go on reacting.", "rev-vdW-DF2": 0.0, "r²SCAN+rVV10": 0.0, "optB88-vdW": 0.0, "RPBE": 0.0}], "agreement": {"margin": 25.0, "all methods but RPBE": {"on_each_member's_sign": {"agree": 0, "disagree": 0, "too_close_to_tell": 3}, "on_each_pair's_order": {"agree": 0, "disagree": 0, "too_close_to_tell": 3}}, "all methods": {"on_each_member's_sign": {"agree": 0, "disagree": 0, "too_close_to_tell": 3}, "on_each_pair's_order": {"agree": 0, "disagree": 0, "too_close_to_tell": 3}}, "r²SCAN+rVV10 against rev-vdW-DF2": {"on_each_member's_sign": {"agree": 1, "disagree": 0, "too_close_to_tell": 2}, "on_each_pair's_order": {"agree": 2, "disagree": 0, "too_close_to_tell": 1}, "mean_difference": 0.0, "mean_absolute_difference_as_percent_of_the_mean_size": 0.0, "mean_absolute_difference_in_changes_between_members_as_percent_of_their_mean_size": 0.0}, "optB88-vdW against rev-vdW-DF2": {"on_each_member's_sign": {"agree": 0, "disagree": 0, "too_close_to_tell": 3}, "on_each_pair's_order": {"agree": 0, "disagree": 0, "too_close_to_tell": 3}, "mean_difference": -50.0, "mean_absolute_difference_as_percent_of_the_mean_size": 100.0, "mean_absolute_difference_in_changes_between_members_as_percent_of_their_mean_size": 100.0}, "RPBE against rev-vdW-DF2": {"on_each_member's_sign": {"agree": 0, "disagree": 0, "too_close_to_tell": 3}, "on_each_pair's_order": {"agree": 0, "disagree": 0, "too_close_to_tell": 3}, "mean_difference": -50.0, "mean_absolute_difference_as_percent_of_the_mean_size": 100.0, "mean_absolute_difference_in_changes_between_members_as_percent_of_their_mean_size": 100.0}}}]}